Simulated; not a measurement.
{"formula": "FrAuS2", "space_group": "Cmcm", "property": "band gap", "method": {"name": "HSE06, without phonons or spin–orbit coupling, but for the values that name the coupling", "program": "dft", "known_error": "In our tests on 150 semiconductors to which it gave 1 to 4 eV, HSE06 missed the measured gap by 0.3 eV on average, and was up to about 1 eV too narrow in ionic ones."}, "notes": ["HSE06's band edges were sought on its k-mesh, at points where the ground state's bands lie at or near their edges, and where its own levels pointed to a narrower gap. So a place that symmetry doesn't fix is usually taken from those bands, and is only rough.", "The change that spin–orbit coupling makes to the gap is from HSE06 made self-consistent with it.", "Coordinates of k are in the reciprocal axes of the conventional cell.", "The remaining notes are on the crystal's structure and ground state.", "Nearly all the compounds of Fr from which the hull is built are copies of like elements' compounds, so a missing competing phase is likelier than usual."], "structure": {"cell": {"a": 6.309, "b": 13.796, "c": 7.014}, "sites": [["Fr", "4c", 0, 0.1636, 0.25], ["Au", "4c", 0, 0.4983, 0.25], ["S", "8f", 0, 0.3861, 0.5024]], "relaxed_in": "r²SCAN+rVV10", "starting_structure": "a guess, made by putting other elements into another crystal's structure, with its cell estimated from like compounds, by learned potentials and a fit to DFT's volumes"}, "values": {"band_gap_eV": 2.06, "gap_type": "indirect", "valence_top_at": "near k = (0.42, 0, 0)", "conduction_bottom_at": "zone-boundary point k = (0, 1, 0.5)", "least_direct_gap_eV": 2.41, "least_direct_gap_at": "near k = (0, 1, 0.42)", "band_gap_with_spin_orbit_eV": 2.07, "least_direct_gap_with_spin_orbit_eV": 2.42}, "ground_state": {"method": "r²SCAN+rVV10", "program": "dft", "energy_above_hull_meV_per_atom": 39, "band_gap_eV": 1.26, "band_gap_with_spin_orbit_eV": 1.27, "magnetic_order": "none"}, "run_times": {"this_property": ["HSE06 single point with band energies, 2 runs (8 atoms): 7 s (3×3×3 k-mesh, bands at 3 k-points) and 29 s (48 k-points, bands at 4 k-points) on 16 vCPUs.", "HSE06+SOC single point with band energies (8 atoms, 3×3×3 k-mesh, bands at 3 k-points): 8.4 min on 32 vCPUs (Intel Xeon).", "Together these used 4.6 vCPU-hours."]}}